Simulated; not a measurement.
{"property": "wetting of a surface by a metal: the energies of its first pseudomorphic layers", "metal": "Nb", "substrate": "Pd(110)", "series": ["Whole layers on Pd(110), by the metal", "Whole layers of Nb, by the substrate"], "slab": "The slab was cut from the bulk crystal, and its lowest 3 atoms are held. Its cell has 11 atoms.", "method": "Plane-wave PAW DFT, with a dipole correction, a 17×12 k-mesh shifted off Γ and 0.15 eV of Gaussian smearing, from which the energies are extrapolated to none. r²SCAN+rVV10 (cutoff 450 eV) chose the structures. PBEsol (420 eV), rev-vdW-DF2 (420 eV) and RPBE (420 eV) relaxed those again wherever they give a value, with no wider search. Each of these has its own lattice constant. In the DFT code each final energy had a search for lower electronic states with collinear spins, which doesn't try every magnetic order. There is no spin–orbit, zero-point or thermal term, and no vibrations were calculated. The free atom is in each method's lowest state, which needn't be the real atom's.", "search": "Each layer has one atom in the face's smallest cell. It was relaxed from each deep hollow of the best stack so far. The stacks of two and three were also built whole on the clean slab, with each layer in either of its two deepest places, and relaxed. Each method then relaxed the best again from a shifted start with no symmetry, while the other places may be saddles. The buried layer began as the first, with its atom and the substrate's top one swapped. The face's smallest cell allows nothing with a longer period, such as a slightly denser or looser layer, a dislocation, a ripple, or an alloy or antiferromagnetic order within a layer, any of which could lie lower. The clean face is unreconstructed too, which favours wetting where the real one reconstructs.", "definitions": "A layer's energy is the best stack's with it less the best without it, for each atom, over the unstrained bulk metal. If the first is negative, a whole layer is lower than large islands on this bare surface, so the metal wets it in equilibrium. If it's positive, this pseudomorphic layer alone doesn't wet.", "known_errors": "This method missed our own mark against measurements. In r²SCAN+rVV10 the first layer's sign gave the observed growth in 29 of 35 pairs, and wrongly said 'wets' in 1 and 'does not wet' in 5, while guessing that metals alone are wetted gets 29. Most of the latter misses are cobalt's. Real growth needn't be in equilibrium, and no nitride or carbide was among those pairs. On twelve of their own faces, metals' layers, which should be zero, were within 0.04 eV of it (about 1% of their cohesive energies). The smallest cell can hold a layer that isn't stable. ", "doubts": ["Some of these results are doubtful; see the notes after them."], "layers'_energies_over_the_bulk_metal_eV": {"layer 1": {"r²SCAN+rVV10": -0.17, "PBEsol": -0.17, "rev-vdW-DF2": -0.12, "RPBE": 0.03}, "layer 2": {"r²SCAN+rVV10": 0.13, "PBEsol": 0.08, "rev-vdW-DF2": 0.07, "RPBE": 0.12}, "layer 3": {"r²SCAN+rVV10": 0.16, "PBEsol": 0.15, "rev-vdW-DF2": 0.13, "RPBE": 0.09}}, "agreement_on_the_sign": {"layer 1": "too close to tell, as a value is within 0.04 eV of zero", "layer 2": "all 4 methods agree", "layer 3": "all 4 methods agree"}, "first_layer's_change_of_the_surface_energy_J_per_m2": {"r²SCAN+rVV10": -0.25, "PBEsol": -0.26, "rev-vdW-DF2": -0.18, "RPBE": 0.05}, "first_layer's_binding_against_free_atoms_eV": {"r²SCAN+rVV10": 6.93, "PBEsol": 7.88, "rev-vdW-DF2": 7.47, "RPBE": 6.35}, "first_layer_buried_under_the_substrate's_top_layer_over_lying_on_it_eV": {"r²SCAN+rVV10": -0.99, "PBEsol": -1.09, "rev-vdW-DF2": -1.11, "RPBE": -1.13}, "free_atom's_unpaired_electrons": {"r²SCAN+rVV10": 5.0, "PBEsol": 5.0, "rev-vdW-DF2": 5.0, "RPBE": 5.0}, "bulk_metal_cohesive_energy_eV": {"r²SCAN+rVV10": 6.76, "PBEsol": 7.7, "rev-vdW-DF2": 7.34, "RPBE": 6.39}, "in_r²SCAN+rVV10": {"surface_cell_ang": [[2.751, 0.0], [0.0, 3.89]], "bulk_metal": "bcc, with a = 3.294 Å", "principal_strains_of_the_layers_percent": {"against fcc (110) at the same volume per atom": [-6.3, -6.3]}, "clean_slab": {"work_function_eV": 4.79}, "with 1 layer": {"neighbours_beneath_from_the_first_layer_up": ["1 Pd at 2.60 Å and 4 Pd at 2.67 Å, and straight above Pd at a depth of 2.60 Å"], "bader_charges_from_the_first_layer_up_e": [0.88], "Hirshfeld_moments_from_the_first_layer_up_muB": [0.71], "top_layer's_d_band_centre_within_-10_to_8_eV_of_the_Fermi_level_eV": 0.19, "work_function_eV": 3.91, "atoms_ang": ["Pd 0.000 0.000 2.000", "Pd 1.376 1.945 3.376", "Pd 0.000 0.000 4.751", "Pd 1.376 1.945 6.140", "Pd 0.000 0.000 7.506", "Pd 1.376 1.945 8.888", "Pd 0.000 0.000 10.271", "Pd 1.376 1.945 11.656", "Pd 0.000 0.000 13.033", "Pd 1.376 1.945 14.453", "Pd 0.000 0.000 15.861", "Nb 1.376 1.945 17.058"]}, "with 2 layers": {"neighbours_beneath_from_the_first_layer_up": ["4 Pd at 2.72 Å and 1 Pd at 2.74 Å, and straight above Pd at a depth of 2.74 Å", "4 Nb at 2.91 Å and 1 Pd at 3.00 Å, and straight above Pd at a depth of 3.00 Å"], "bader_charges_from_the_first_layer_up_e": [0.66, 0.07], "Hirshfeld_moments_from_the_first_layer_up_muB": [-0.04, 0.3], "top_layer's_d_band_centre_within_-10_to_8_eV_of_the_Fermi_level_eV": 0.81, "work_function_eV": 3.91, "atoms_ang": ["Pd 0.000 0.000 2.000", "Pd 1.376 1.945 3.376", "Pd 0.000 0.000 4.751", "Pd 1.375 1.945 6.141", "Pd 0.000 0.000 7.506", "Pd 1.375 1.945 8.888", "Pd -0.001 0.000 10.271", "Pd 1.374 1.945 11.645", "Pd -0.002 0.000 13.042", "Pd 1.374 1.945 14.436", "Pd -0.002 0.000 15.855", "Nb 1.374 1.945 17.176", "Nb 2.749 3.890 18.851"]}, "with 3 layers": {"neighbours_beneath_from_the_first_layer_up": ["5 Pd at 2.71 Å, and straight above Pd at a depth of 2.71 Å", "2 Nb at 2.81 Å, 1 Pd at 3.01 Å and 2 Nb at 3.07 Å", "2 Nb at 2.72 Å and 2 Nb at 2.99 Å"], "bader_charges_from_the_first_layer_up_e": [0.77, 0.01, 0.01], "Hirshfeld_moments_from_the_first_layer_up_muB": [-0.04, 0.02, 0.42], "top_layer's_d_band_centre_within_-10_to_8_eV_of_the_Fermi_level_eV": 0.76, "work_function_eV": 3.81, "atoms_ang": ["Pd 0.000 0.000 2.000", "Pd 1.376 1.945 3.376", "Pd 0.000 0.000 4.751", "Pd 1.376 1.945 6.141", "Pd 0.002 0.000 7.505", "Pd 1.378 1.945 8.888", "Pd 0.002 0.000 10.270", "Pd 1.378 1.945 11.645", "Pd 0.004 0.000 13.041", "Pd 1.380 1.945 14.439", "Pd 0.002 0.000 15.860", "Nb 1.371 1.945 17.153", "Nb 2.464 3.890 18.854", "Nb 3.561 5.836 20.401"]}, "with the buried layer": {"top_atoms_ang": ["Pd 0.000 0.000 13.080", "Pd 1.376 1.945 14.428", "Nb 0.000 0.000 15.767", "Pd 1.376 1.945 17.224"]}}, "notes_on_the_results": {"doubts": ["The program questioned the state or energy of the stack of 2 in r²SCAN+rVV10 (unconfirmed_state), the buried layer in RPBE (unconfirmed_state), the clean slab in r²SCAN+rVV10 (unconfirmed_state), the free atom in PBEsol (fractionally_occupied_shell), the free atom in rev-vdW-DF2 (fractionally_occupied_shell) and the clean slab in RPBE (unconfirmed_state).", "The clean slab is magnetic in r²SCAN+rVV10 and RPBE, which may be an artefact, and the energies there include whatever of that magnetism the metal quenches."]}, "run_times": ["r²SCAN+rVV10 relaxation of a bulk metal in the DFT code, 2 runs (1 atoms): 9 to 10 s each on 8 vCPUs (AMD EPYC).", "r²SCAN+rVV10 relaxation of a clean slab (11 atoms): 249 s on 16 vCPUs (AMD EPYC).", "r²SCAN+rVV10 relaxation of whole layers, with the search for lower states, in the DFT code, 17 runs (12 to 14 atoms): 320 to 1,421 s each on 8 vCPUs (AMD EPYC, AMD EPYC 9755, Intel Xeon).", "r²SCAN+rVV10 relaxation of whole layers from a shifted start, with no symmetry, in the DFT code, 5 runs (12 to 14 atoms): 169 to 951 s each on 8 vCPUs (AMD EPYC, Intel Xeon).", "PBEsol relaxation of a bulk metal in the DFT code, 2 runs (1 atoms): 7 to 8 s each on 8 vCPUs (AMD EPYC).", "PBEsol relaxation of a clean slab (11 atoms): 46 s on 16 vCPUs (AMD EPYC).", "PBEsol relaxation of whole layers, with the search for lower states, in the DFT code, 4 runs (12 to 14 atoms): 136 to 190 s each on 8 vCPUs (AMD EPYC, Intel Xeon).", "PBEsol relaxation of whole layers from a shifted start, with no symmetry, in the DFT code, 4 runs (12 to 14 atoms): 70 to 153 s each on 8 vCPUs (AMD EPYC).", "rev-vdW-DF2 relaxation of a bulk metal in the DFT code, 2 runs (1 atoms): 9 s each on 8 vCPUs (AMD EPYC).", "rev-vdW-DF2 relaxation of a clean slab (11 atoms): 37 s on 16 vCPUs (AMD EPYC).", "rev-vdW-DF2 relaxation of whole layers, with the search for lower states, in the DFT code, 4 runs (12 to 14 atoms): 187 to 365 s each on 8 vCPUs (AMD EPYC).", "rev-vdW-DF2 relaxation of whole layers from a shifted start, with no symmetry, in the DFT code, 4 runs (12 to 14 atoms): 87 to 186 s each on 8 vCPUs (AMD EPYC).", "RPBE relaxation of a bulk metal in the DFT code, 2 runs (1 atoms): 8 to 12 s each on 8 vCPUs (AMD EPYC).", "RPBE relaxation of a clean slab (11 atoms): 29 s on 16 vCPUs (AMD EPYC).", "RPBE relaxation of whole layers, with the search for lower states, in the DFT code, 4 runs (12 to 14 atoms): 213 to 454 s each on 8 vCPUs (AMD EPYC).", "RPBE relaxation of whole layers from a shifted start, with no symmetry, in the DFT code, 4 runs (12 to 14 atoms): 143 to 256 s each on 8 vCPUs (AMD EPYC).", "r²SCAN+rVV10 single point of a clean slab, with the search for lower states, in the DFT code (11 atoms): 215 s on 16 vCPUs (AMD EPYC).", "r²SCAN+rVV10 states of a free atom in the DFT code (1 atoms): 89 s on 8 vCPUs (AMD EPYC).", "PBEsol single point of a clean slab, with the search for lower states, in the DFT code (11 atoms): 67 s on 16 vCPUs (AMD EPYC).", "PBEsol states of a free atom in the DFT code (1 atoms): 28 s on 8 vCPUs (AMD EPYC).", "rev-vdW-DF2 single point of a clean slab, with the search for lower states, in the DFT code (11 atoms): 74 s on 16 vCPUs (AMD EPYC).", "rev-vdW-DF2 states of a free atom in the DFT code (1 atoms): 267 s on 8 vCPUs (AMD EPYC).", "RPBE single point of a clean slab, with the search for lower states, in the DFT code (11 atoms): 130 s on 16 vCPUs (AMD EPYC).", "RPBE states of a free atom in the DFT code (1 atoms): 17 s on 8 vCPUs (AMD EPYC)."]}